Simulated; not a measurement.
{"property": "local vibrational modes of a defect", "host": "θ-Al₂O₃", "formula": "Al2O3", "defect": "Ga on a site of Al paired with Si on a site of Al", "symbol": "Ga_Al–Si_Al", "charge": "-1", "space_group_of_the_host": "C2/m", "series": ["Local modes of Si on a site of Al paired with another defect, in θ-Al₂O₃", "Local modes of Ga_Al–Si_Al in θ-Al₂O₃, by charge", "Local modes of Ga_Al–Si_Al(-1) across hosts"], "method": "Every value is calculated by DFT, and not measured, in the plane-wave PAW program VASP 6.6.1, and is in the meta-GGA r²SCAN unless it's under another method's name. The cell has 100 sites, on the lattice of r²SCAN in our DFT code, with one mean-value k-point, a cutoff of 500 eV and the PAW files Al, Ga_d_GW, O_GW_new and Si. Its charge has a uniform background, and its forces no correction for that. Each run began with a rough one in PBEsol, from neutral atoms, whose mismatch in charge can set off a BRMIX warning there. The form and spin that it starts from were the lowest at this charge in HSE06, in a search of many sites, shapes and spins in our DFT code, on an earlier build, in which this charge is stable for some Fermi levels. That leaves out states whose carrier spreads into the host's bands. Such a search misses a lower form in about 4% of cases. r²SCAN relaxed that start, and moved the light atom (Si#1) by ±0.02 Å along three axes. The other force constants began as the perfect supercell's in r²SCAN, with guessed springs for new bonds. Those that a local mode needs were then calculated, by further moves along it, until at least 95% of it lay along calculated moves. That analysis is by our own code. To compare methods, the screened hybrid HSE06 and the GGAs PBEsol and RPBE were each set to relax the defect in that cell, and to move it there along the highest of those modes, up to three (only the highest of a degenerate set), allowing for a small change in their shape. All keep that one lattice. Each method's own would change its values. There is no dispersion term, spin–orbit coupling, temperature or zero-point expansion of the lattice.", "lab_check": "For modes of heavier atoms, r²SCAN passed a check against 45 measured lines in semiconductors, with none in an oxide. It found no mode for one. Its harmonic values of the rest were 2.0% off on average and 9% at worst, and its changes between defects in one host were 8% off, with the right sign in 269 of the 270 that were over 3%. HSE06 was about 2% off, and PBEsol and RPBE 3 to 4% too low. Over both H and heavier atoms, 45 isotope shifts were 4.6% off. Most of the measured lines were read in abstracts, reviews and tables, and no mode in a gap of the host's bands was among them.", "known_error": "In 95 defects in oxides, nitrides and other crystals with wide gaps, a cell of about twice this size changed local modes by 0.5% on average and 2.6% at most, but for one that relaxed otherwise. A 2×2×2 k-mesh changed those of about 120 defects by 0.2% on average and 3% at most. Harder PAW files at 950 eV changed 115 defects' modes by 0.5% on average and 7% at most. Moving every atom changed three defects' by at most 0.2%. A mode near a band's edge can count as local in one cell and not in another, and one can be missed if it's weakly localised, above all in a gap, or if it lies mostly on a displaced neighbour. Under 1,000 cm⁻¹ HSE06's values, which come from its forces, are now and then rough. ", "definitions": "A local mode here lies outside the perfect crystal's phonon bands (over 1% above their top, or in a gap and 2.5% clear of them), and has at least 30% of its kinetic energy on the light atoms and their neighbours. The defect's other atoms may have modes of their own, which are given apart, and only where they were calculated and lie over 2% above the bands. The point group is that of the atoms within about 3 Å of the defect, to 0.05 Å. Modes that it makes degenerate are given as one, at their mean, since the cell's shape and its k-points can split them, and can lower the point group too. Wavenumbers are harmonic unless they're called anharmonic, and are for each element's commonest isotope. Whether a mode shows in infrared absorption or Raman scattering isn't calculated. A light atom's force constants and own wavenumbers are with every other atom held, along its three principal axes, and aren't lines of a spectrum. Its quartiles are those of the wavenumbers among which its kinetic energy along that axis is shared once all atoms move. Inside the host's bands these are rough, since they rest mostly on the perfect crystal's force constants, and are no sharp lines. A small v is a vacancy.", "structure_in_r²SCAN": {"shape": "One Ga lies 0.40 Å from a 4-fold site of Al, with 4 O at 1.88 to 2.16 Å and 1 Si at 2.29 Å. One Si lies 0.31 Å from a 4-fold site of Al, with 4 O at 1.65 to 1.83 Å and 1 Ga at 2.29 Å. Those two atoms are 2.29 Å apart.", "point_group": "C1", "atoms_Å": {"Si#1": "0.000 0.000 0.000", "O#2": "1.349 0.840 0.444", "O#3": "-0.337 -0.344 -1.666", "O#4": "-1.227 -0.357 1.278", "O#5": "0.871 -1.584 0.265", "Ga#6": "-0.184 2.287 -0.051", "Al#7": "3.026 1.110 0.624"}, "largest_force_left_eV/Å": 0.009}, "electrons_in_r²SCAN": {"net_spin_μB": 0, "least_gap_within_one_spin_at_the_k_point_eV": 2.74, "energies_of_other_net_spins_above_it_unrelaxed_eV": {"2 μB": 3.02}}, "top_of_the_host's_phonon_bands_in_r²SCAN": "955 cm⁻¹, from the force constants of a perfect cell of 190 sites. Those lack the long-range field of the longest longitudinal optical waves, which may lie higher, or in a gap. Without that field a gap among the optical bands can also close, and a mode in it then isn't listed.", "local_modes": [{"r²SCAN_wavenumber_cm⁻¹": 1052, "degeneracy": 1, "lies": "10% above the host's phonon bands", "motion": "It mainly stretches O#2–Si#1.", "shares_of_its_kinetic_energy": {"O#2": 0.73, "Si#1": 0.11, "Al#7": 0.08}, "moves_for_a_longest_of_1": {"Si#1": "-0.25 -0.13 -0.09", "O#2": "0.95 0.25 0.21", "O#5": "0.04 -0.05 0.01", "Al#7": "-0.26 -0.05 -0.04"}, "changes_of_bonds_with_those_moves": {"Si#1–O#2": 1.25, "Si#1–O#3": -0.15, "Si#1–O#4": -0.12, "Si#1–Ga#6": 0.12}, "isotopes_in_r²SCAN": [{"change": "³⁰Si in place of ²⁸Si at Si#1", "wavenumber_cm⁻¹": 1048, "shift_cm⁻¹": -3.8}, {"change": "¹⁸O in place of ¹⁶O at O#2", "wavenumber_cm⁻¹": 1009, "shift_cm⁻¹": -42.6}], "by_method_cm⁻¹": {"r²SCAN": 1052, "HSE06": 1052, "PBEsol": 1021, "RPBE": 1028}, "methods'_range_as_%_of_their_mean": 3.0}], "light_atoms_in_r²SCAN": [{"atom": "Si#1", "neighbours_Å": {"O#2": 1.65, "O#3": 1.734, "O#4": 1.808, "O#5": 1.827, "Ga#6": 2.295}, "principal_axes": [{"axis": "-0.65 -0.67 -0.36", "force_constant_eV/Å²": 38.5, "own_wavenumber_cm⁻¹": 612, "quartiles_cm⁻¹": [330, 550, 730]}, {"axis": "-0.12 -0.38 0.92", "force_constant_eV/Å²": 25.1, "own_wavenumber_cm⁻¹": 494, "quartiles_cm⁻¹": [330, 450, 600]}, {"axis": "-0.75 0.64 0.16", "force_constant_eV/Å²": 22.5, "own_wavenumber_cm⁻¹": 467, "quartiles_cm⁻¹": [330, 450, 510]}]}], "bonds_by_method_Å": {"Si#1–O#2": {"r²SCAN": 1.65, "HSE06": 1.649, "PBEsol": 1.659, "RPBE": 1.66}}, "host_crystal": {"primitive_cell_Å": ["0.0000 2.9100 0.0000", "-1.3533 0.0000 5.4554", "5.9045 -1.4550 -0.0128"], "supercell_matrices": {"100 sites": [[-2, 1, 1], [-3, -1, -1], [0, -2, 0]]}}, "run_times": ["r²SCAN relaxation, force constants and local modes, in VASP, in the small cell (100 atoms): 1,955 s on 16 vCPUs (Intel Xeon).", "HSE06 relaxation and displacements, in VASP, in the small cell (100 atoms): 1,884 s on 32 vCPUs (AMD EPYC).", "PBEsol relaxation and displacements, in VASP, in the small cell (100 atoms): 499 s on 16 vCPUs (Intel Xeon).", "RPBE relaxation and displacements, in VASP, in the small cell (100 atoms): 359 s on 16 vCPUs (AMD EPYC).", "r²SCAN single point at another spin, in VASP, in the small cell (100 atoms): 146 s on 16 vCPUs (Intel Xeon)."]}